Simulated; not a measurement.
{"title": "Diffusion of Au through Ta₂AlC, as an interstitial", "series": ["Au in conducting carbides, between the sites", "Guests in Ta₂AlC, between the sites"], "method": "Plane-wave PAW DFT in our DFT code, in a neutral periodic cell of the ideal crystal, of fixed size, at 0 K, with no zero-point energy or spin–orbit coupling. The learned potential PET-OMat-S 1.0 proposed starting structures, and gives none of the values. r²SCAN relaxed them with quicker settings: a 2×2×2 k-mesh, a smearing of 0.2 eV, coarser grids, larger cores for a host's late metals, and plane waves that fade out around 390 eV. r²SCAN's energies are single points at those structures, on a 6×6×5 mesh (interpolated from a coarser one) with that cutoff at 450 eV and a search for lower electronic and magnetic states, and are extrapolated from a smearing of 0.1 eV to none. PBEsol, RPBE and optB86b-vdW gave single points on the coarse mesh, with spin only where r²SCAN has moments and with those structures stretched to each one's own lattice, and take r²SCAN's correction for the mesh. Tantalum has 13 valence electrons.", "search": "The potential found 19 forms and tried 40 paths between them. r²SCAN then made 17 relaxations, screened the saddles that could matter by single points, and made 12 climbing-image elastic bands, from bent starts. No saddle's vibrations were calculated. The search lets the guest push out a host atom that stays near, but adds no other defect to the ideal crystal. This is diffusion through the perfect lattice, while in a real film grain boundaries are often much faster.", "definitions": "The migration barrier is the highest saddle of the lowest path found on which the guest can travel without end, over the defect's lowest form. The highest saddle over the guest's own element is the solution energy plus the barrier. The guest comes from face-centred cubic Au. The host's formation energy takes its carbon from diamond. A relaxation volume is by how much the defect would swell the crystal at a fixed shape (which the bulk modulus also assumes), and directions are on the conventional cell's three axes.", "known_errors": "Interstitials' barriers in compounds haven't been checked against measurements. In tests, a final mesh 1.6 times as dense moved 9 barriers by 0.01 eV on average (0.4% of their size, and 0.03 eV at most), and 21 vacancies' formation energies by 0.03 eV on average (1.4% of their size, and 0.13 eV at most). Cells of twice the size moved 14 barriers by 0.09 eV on average (3.0% of their size, and 0.39 eV at most), and 12 vacancies' formation energies by 0.07 eV on average (2.3% of their size, and 0.29 eV at most). VASP in our DFT code's place moved 7 barriers by 0.01 eV on average (0.3% of their size, and 0.02 eV at most), and 4 vacancies' formation energies by 0.01 eV on average (0.3% of their size, and 0.02 eV at most). The search can miss a lower path or form. Of 53 routes that a test searched again, twice as hard and with other potentials, 4 ended with a saddle or a resting form over 0.1 eV lower, and 2 with one that much higher, by up to 23% of the barrier. ", "host": {"name": "Ta₂AlC", "structure": "layered MAX phase", "space_group": "P6_3/mmc (194)", "r²SCAN lattice constants, Å": [3.076, 3.076, 13.93], "r²SCAN bulk modulus, GPa": 205, "supercell": "128 sites, at least 12.3 Å from their images", "formation energy, eV per atom": {"r²SCAN": -0.62, "PBEsol": -0.58, "RPBE": -0.56, "optB86b-vdW": -0.57}}, "values": {"migration barrier, eV": {"r²SCAN": 0.42, "PBEsol": 0.39, "RPBE": 0.32, "optB86b-vdW": 0.35}, "solution energy, eV": {"r²SCAN": 1.32, "PBEsol": 1.19, "RPBE": 1.37, "optB86b-vdW": 1.27}, "highest saddle over the guest's own element, eV": {"r²SCAN": 1.75, "PBEsol": 1.59, "RPBE": 1.69, "optB86b-vdW": 1.62}, "directions": "That barrier is for travel within the (0 0 1) plane or any equivalent.", "migration barrier in all three dimensions (an upper bound), eV": {"r²SCAN": 11.66, "PBEsol": 11.57, "RPBE": 11.02, "optB86b-vdW": 11.31}, "agreement": "r²SCAN, PBEsol, RPBE and optB86b-vdW put the migration barrier from 0.32 to 0.42 eV, a spread of 24% of r²SCAN's value."}, "rates": {"about": "Each is log₁₀ of a rate in s⁻¹, as ν exp(−E/kT) with that functional's energy. ν is 2.3 THz, the frequency in a sine-shaped well of the limiting hop's r²SCAN height, length and mass. That leaves out the entropy and the number of equivalent hops, which can add two or more decades, and an error of 0.1 eV is 0.75 decades at 400 °C.", "one interstitial's passages over the highest saddle": {"100 °C": {"r²SCAN": 6.7, "PBEsol": 7.0, "RPBE": 8.0, "optB86b-vdW": 7.7}, "400 °C": {"r²SCAN": 9.2, "PBEsol": 9.4, "RPBE": 10.0, "optB86b-vdW": 9.8}, "800 °C": {"r²SCAN": 10.4, "PBEsol": 10.5, "RPBE": 10.9, "optB86b-vdW": 10.7}}}, "the lowest form, in r²SCAN": {"form": "The guest lies off the sites, 1.76 Å from the nearest.", "guest's nearest atoms' distances, Å": {"Al": [2.31, 2.32, 2.32], "Ta": [2.85, 2.85, 2.85, 2.86, 2.86, 2.86]}, "guest's moment, μB": 0.0, "relaxation volume, Å³": 16.0, "atoms around the guest (x y z from it, Å)": "Al 0.01 -2.31 0.00; Al -1.96 1.24 0.00; Al 1.97 1.24 0.00; Ta -1.54 -0.89 -2.23; Ta -1.54 -0.89 2.23; Ta 1.55 -0.89 2.23; Ta 1.55 -0.89 -2.23; Ta 0.00 1.79 2.23; Ta 0.00 1.79 -2.23; C 0.00 0.02 3.48; C 0.00 0.02 -3.48"}, "the highest saddle, in r²SCAN": {"on a hop in which": "an atom of Al moves 1.54 Å and the guest moves 1.49 Å", "guest's nearest atoms' distances, Å": {"Al": [2.32, 2.59, 2.63], "Ta": [2.62, 2.62]}, "guest's moment, μB": 0.0, "relaxation volume, Å³": 15.6, "atoms around the guest (x y z from it, Å)": "Al 2.06 1.08 0.00; Al -2.58 0.27 0.00; Ta -0.98 -0.66 2.33; Ta -0.98 -0.66 -2.33; Al -0.94 -2.46 0.00; Ta 0.63 2.06 2.21; Ta 0.63 2.06 -2.21; Al -1.00 2.95 0.00; Ta 2.18 -0.63 2.20; Ta 2.18 -0.63 -2.20; Al 2.14 -2.47 0.00"}, "path": {"about": "Energies here are r²SCAN's with the quicker settings, over form A, which is the lowest with the final ones. These hops can be repeated without end, and each round advances the guest by 2.66 Å along [2 1 0] on average.", "forms": {"A": {"energy, eV": 0.0, "form": "The guest lies off the sites, 1.76 Å from the nearest."}, "B": {"energy, eV": 0.46, "form": "The guest is on a site of Al, 0.67 Å from its centre. An atom of Al lies off the sites, 2.32 Å from the guest."}}, "hops": [{"from": "A", "to": "B", "in which": "an atom of Al moves 1.54 Å and the guest moves 1.49 Å"}, {"from": "B", "to": "A", "in which": "an atom of Al moves 1.54 Å and the guest moves 1.49 Å"}]}, "run_times": ["r²SCAN relaxation of the perfect supercell, in our DFT code (128 atoms): 80 s on 16 vCPUs (AMD EPYC).", "r²SCAN single points at the full cutoff, on the fine mesh with a search for lower electronic states, and on the coarse mesh, in our DFT code (128 atoms): 339 s on 32 vCPUs (AMD EPYC).", "single points in PBEsol, RPBE, optB86b-vdW, in our DFT code (128 atoms): 121 s on 8 vCPUs (AMD EPYC).", "relaxations of a reference crystal or molecule in each functional, in our DFT code, 10 runs (1 to 8 atoms): 5 to 43 s each on 8 vCPUs (AMD EPYC, Intel Xeon).", "a search for forms and paths with the learned potential PET-OMat-S 1.0, which only proposes structures (129 atoms): 1,183 s on 8 vCPUs (Intel Xeon).", "a stretch of the search for the lowest path, which is many r²SCAN relaxations and elastic bands, in our DFT code (129 atoms): 526 s on one H100.", "r²SCAN single points at the full cutoff, on the fine mesh with a search for lower electronic states, and on the coarse mesh, in our DFT code, 4 runs (129 atoms): 33 to 56 s each on one H100.", "single points in PBEsol, RPBE, optB86b-vdW, in our DFT code (129 atoms): 39 s on one H100."]}